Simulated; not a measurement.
{"property": "how strain changes a point defect's energies", "host": "wurtzite ZnO", "formula": "ZnO", "defect": "F on a site of O paired with Sn on a site of Zn", "symbol": "F_O–Sn_Zn", "method": "Plane-wave PAW DFT, in a supercell of 140 sites with one k-point away from Γ, Gaussian smearing of 0.01 eV and no symmetry, at 0 K and without vibrations, dispersion or spin–orbit coupling. Each charge starts from its own lowest site, structure and spin, which a search of many sites, rebonded shapes and random moves had found in r²SCAN and HSE06, without strain and with an older build. HSE06 relaxed the atoms to 0.005 eV/Å without strain, and to 0.01 at each strain of the series. DD-r²SCAN and r²SCAN each moved the atoms again, without strain. Each method has its own lattice and elastic constants, and its cutoff's middle is 510 eV in HSE06, 570 eV in DD-r²SCAN and 570 eV in r²SCAN. DD-r²SCAN is a dielectric-dependent global hybrid on r²SCAN, whose 23.1% of exact exchange is the inverse of r²SCAN's optical permittivity. Each relaxed cell was searched for lower electronic states. A strained one starts from the unstrained structure and magnetic order, so another form may come lower under strain. Dipoles come from the stress less the perfect supercell's, averaged over the defect's own symmetry. Charged formation energies have Kumagai and Oba's correction, with r²SCAN's static permittivity and its slope in the strain. Their dipoles take the band edge's own slope, in place of the program's estimated offset.", "known_error": "Against measurements, and as a share of their mean size, HSE06 missed the volumes of 12 dopants in Si, Ge, GaAs and diamond by 20% on average, the pressure shifts of 16 levels in Si, Ge, GaAs and InP by 19%, and the traceless dipoles of 6 defects in Si and diamond by 26%, with every clear sign right. Most of those levels' shifts are largely the band's own. No other host was checked, and so no oxide or nitride.", "definitions": "Strain and stress are positive in tension. The conventional cell's a lies along x and its b in the plane of x and y, and tensors are listed as xx, yy, zz, yz, xz and xy. The elastic dipole is minus the formation energy's slope in the strain, with the atoms' chemical potentials fixed. The relaxation volume is that energy's slope in the pressure, where 1 Å³ is 6.24 meV/GPa. It's the crystal's change of volume at a fixed number of sites. An atom's listed neighbours are only its nearest, and may leave out bonds that are over about a tenth longer. A charged defect's values depend on where its electrons go, and have the Fermi level tied to the valence band's top unless they name the conduction band. Where a strain splits either edge, dipoles and slopes take its mean, while the series takes the highest valence state and the lowest conduction one. Under biaxial strain the crystal is a film on the named plane with a free face, and under uniaxial stress a bar along the named direction with free sides, both by linear elasticity. Slopes are for the printed orientation under each equivalent plane or direction. The series takes at each sign the one that lowers the energy most, as if the defect could turn. Each charge is oriented and turned by itself, so the difference of two charges' printed slopes needn't be a level's. The values hold only for the printed form and its copies under the host's symmetry. Any form on an unlike site or along an unlike bond (basal instead of along c, or the reverse) wasn't strained, though it can lie close in energy and have slopes of the other sign.", "notes": ["At the charge +3: In the search this pair lay above its separated parts at every Fermi level, so it isn't bound, and would last only while they can't move."], "host_crystal": {"space_group": "P6_3mc", "a_b_c_Å": {"HSE06": [3.249, 3.249, 5.221], "DD-r²SCAN": [3.226, 3.226, 5.176], "r²SCAN": [3.236, 3.236, 5.211]}, "volume_per_atom_Å3": {"HSE06": 11.94, "DD-r²SCAN": 11.66, "r²SCAN": 11.81}, "bulk_modulus_GPa": {"HSE06": 145, "DD-r²SCAN": 158, "r²SCAN": 150}, "elastic_constants_in_HSE06_GPa": {"C11": 213, "C12": 121, "C13": 105, "C33": 219, "C44": 43, "C66": 46}, "band_gap_eV": {"HSE06": 2.52, "DD-r²SCAN": 3.41, "r²SCAN": 1.26}, "gap_under_pressure_meV_per_GPa": {"HSE06": 16.1, "DD-r²SCAN": 15.4, "r²SCAN": 10.3}, "dipole_to_add_per_unit_charge_for_the_conduction_band_in_HSE06_eV": [1.6, 1.6, 3.6, 0.0, 0.0, 0.0]}, "states": [{"charge": 3, "net_spin_μB": 0, "structure_in_HSE06": {"point_group_within_0.1_Å": "3m", "in_words": "One Sn has 4 O at 1.96 to 2.10 Å and 1 F at 2.14 Å, and lies 0.47 Å from a site of Zn, which in the perfect crystal has 4 neighbours at a mean 1.98 Å. One F has 1 Sn at 2.14 Å and 3 Zn at 2.35 to 2.36 Å, and lies 0.31 Å from a site of O, which in the perfect crystal has 4 neighbours at a mean 1.98 Å. The host's other largest moves are O by 0.66 Å and Zn by 0.40 Å.", "nearest_atoms_Å": ["Sn 0.00 0.00 -1.07", "F 0.00 0.00 1.07", "O -1.69 0.98 -1.16", "O 0.00 -1.96 -1.17", "O 1.69 0.98 -1.16", "O 0.00 0.00 -3.17", "Zn 1.84 1.07 2.08", "Zn -1.85 1.07 2.08", "Zn 0.00 -2.14 2.08", "Zn 0.00 0.01 -6.22"]}, "Bader_charges_and_volumes_in_HSE06": "Sn +2.50 e and 11.5 Å³; F -0.81 e and 14.0 Å³; the perfect host's O -1.31 e and 13.4 Å³; the perfect host's Zn +1.31 e and 10.4 Å³", "elastic_dipole_eV": {"HSE06": [24.2, 24.2, 17.4, 0.0, 0.0, 0.0], "DD-r²SCAN": [25.0, 25.0, 17.4, 0.0, 0.0, 0.0], "r²SCAN": [25.2, 25.2, 18.4, 0.0, 0.0, 0.0]}, "relaxation_volume_Å3": {"HSE06": 24.1, "DD-r²SCAN": 22.6, "r²SCAN": 24.4}, "relaxation_volume_with_the_Fermi_level_at_the_conduction_band_Å3": {"HSE06": 31.9, "DD-r²SCAN": 30.0, "r²SCAN": 29.3}, "slopes_of_the_formation_energy": {"meV_per_%_of_biaxial_strain": {"(0 0 1)": {"HSE06": -318, "DD-r²SCAN": -321, "r²SCAN": -318}}, "meV_per_%_of_strain_under_uniaxial_stress": {"[1 0 0], [1 1 0], [0 1 0]": {"HSE06": -90, "DD-r²SCAN": -88, "r²SCAN": -84}}}}, {"charge": 1, "net_spin_μB": 0, "structure_in_HSE06": {"point_group_within_0.1_Å": "m", "in_words": "One Sn has 3 O at 2.08 to 2.09 Å, and lies 0.20 Å from a site of Zn, which in the perfect crystal has 4 neighbours at a mean 1.98 Å. One F lies between the sites, with 3 Zn at 2.06 to 2.07 Å. A site of O, which in the perfect crystal has 4 neighbours at a mean 1.98 Å, is empty, with 1 Sn at 1.78 Å and 3 Zn at 2.19 to 2.27 Å from its middle.", "nearest_atoms_Å": ["F 0.00 1.17 -0.45", "Sn 0.00 -1.43 0.51", "Zn -1.78 1.37 0.58", "Zn 0.00 0.32 -2.34", "Zn 1.77 1.36 0.58", "O 1.61 -2.62 -0.05", "O -1.61 -2.62 -0.05", "O 0.00 -1.70 2.59"]}, "Bader_charges_and_volumes_in_HSE06": "Sn +1.46 e and 19.4 Å³; F -0.83 e and 11.5 Å³", "elastic_dipole_eV": {"HSE06": [10.6, 13.9, 9.2, -1.4, 0.0, 0.0], "DD-r²SCAN": [10.8, 14.3, 9.4, -1.3, 0.0, 0.0], "r²SCAN": [11.2, 14.2, 9.9, -1.2, 0.0, 0.0]}, "relaxation_volume_Å3": {"HSE06": 12.3, "DD-r²SCAN": 11.6, "r²SCAN": 12.5}, "relaxation_volume_with_the_Fermi_level_at_the_conduction_band_Å3": {"HSE06": 14.9, "DD-r²SCAN": 14.1, "r²SCAN": 14.1}, "slopes_of_the_formation_energy": {"meV_per_%_of_biaxial_strain": {"(0 0 1)": {"HSE06": -157, "DD-r²SCAN": -155, "r²SCAN": -154}}, "meV_per_%_of_strain_under_uniaxial_stress": {"[1 0 0]": {"HSE06": -20, "DD-r²SCAN": -17, "r²SCAN": -18}, "[1 1 0], [0 1 0]": {"HSE06": -56, "DD-r²SCAN": -55, "r²SCAN": -52}}}}], "levels": [{"transition": "(+3/+1)", "notes": ["These charges' lowest forms are different centres, on unlike sites, along unlike axes or with their parts exchanged. So this level and its shifts hold only if the defect can move from one to the other."], "above_the_valence_band_eV": {"HSE06": 1.5, "DD-r²SCAN": 1.86, "r²SCAN": 0.51}, "growth_of_its_distance_from_the_valence_band_meV_per_GPa": {"HSE06": -37, "DD-r²SCAN": -34, "r²SCAN": -37}, "growth_of_its_distance_from_the_conduction_band_meV_per_GPa": {"HSE06": 53, "DD-r²SCAN": 50, "r²SCAN": 47}}], "agreement_of_the_methods": "Each of the defect's volumes and slopes has 3 methods. Of the 11 that aren't close to zero, they agree on every sign, and their range is a median 7% of the largest size. They agree on the order of the charges' volumes.", "series_in_HSE06": {"hydrostatic_pressure": {"volume_change_%": [-1.5, 0.0, 1.5], "pressure_GPa": [2.25, 0.0, -2.1], "band_gap_eV": [2.559, 2.524, 2.489], "charge_+3": {"change_in_formation_energy_meV": [322, 0, -323], "the_same_at_the_conduction_band_meV": [427, 0, -428], "mean_distance_from_Sn_to_its_4_nearest_O_Å": [1.99, 1.994, 1.999], "mean_distance_from_F_to_its_1_nearest_Sn_Å": [2.143, 2.14, 2.136]}, "charge_+1": {"change_in_formation_energy_meV": [167, 0, -166], "the_same_at_the_conduction_band_meV": [202, 0, -202], "mean_distance_from_Sn_to_its_3_nearest_O_Å": [2.077, 2.085, 2.093], "mean_distance_from_F_to_its_3_nearest_Zn_Å": [2.053, 2.064, 2.075]}, "(+3/+1)_between_different_centres_above_the_valence_band_eV": [1.427, 1.505, 1.583]}, "biaxial_strain_on_(0 0 1)": {"strain_%": [-2.0, -1.0, 0.0, 1.0, 2.0], "stress_GPa": [-4.88, -2.39, 0.0, 2.27, 4.43], "volume_change_per_unit_strain": 1.04, "band_gap_eV": [2.508, 2.519, 2.524, 2.523, 2.516], "rise_of_the_valence_top_beyond_its_mean_slope_meV": [2, 1, 0, 1, 3], "charge_+3": {"change_in_formation_energy_meV": [598, 304, 0, -317, -642], "the_same_at_the_conduction_band_meV": [549, 289, 0, -320, -667], "mean_distance_from_Sn_to_its_4_nearest_O_Å": [1.986, 1.99, 1.994, 1.998, 2.003], "mean_distance_from_F_to_its_1_nearest_Sn_Å": [2.15, 2.145, 2.14, 2.134, 2.128]}, "charge_+1": {"change_in_formation_energy_meV": [289, 152, 0, -161, -328], "the_same_at_the_conduction_band_meV": [273, 146, 0, -162, -336], "mean_distance_from_Sn_to_its_3_nearest_O_Å": [2.074, 2.08, 2.085, 2.091, 2.097], "mean_distance_from_F_to_its_3_nearest_Zn_Å": [2.062, 2.062, 2.064, 2.068, 2.073]}, "(+3/+1)_between_different_centres_above_the_valence_band_eV": [1.35, 1.428, 1.505, 1.583, 1.662]}, "uniaxial_stress_along_[1 0 0]_unless_another_is_named": {"strain_%": [-1.0, 0.0, 1.0], "stress_GPa": [-1.33, 0.0, 1.3], "volume_change_per_unit_strain": 0.29, "band_gap_eV": [2.506, 2.524, 2.507], "rise_of_the_valence_top_beyond_its_mean_slope_meV": [17, 0, 16], "charge_+3": {"change_in_formation_energy_meV": [135, 0, -43], "the_same_at_the_conduction_band_meV": [81, 0, -94], "mean_distance_from_Sn_to_its_4_nearest_O_Å": [1.993, 1.994, 1.995], "mean_distance_from_F_to_its_1_nearest_Sn_Å": [2.141, 2.14, 2.137]}, "charge_+1": {"direction": ["[1 0 0]", null, "[1 1 0]"], "change_in_formation_energy_meV": [36, 0, -41], "the_same_at_the_conduction_band_meV": [18, 0, -58], "mean_distance_from_Sn_to_its_3_nearest_O_Å": [2.083, 2.085, 2.086], "mean_distance_from_F_to_its_3_nearest_Zn_Å": [2.059, 2.064, 2.063]}, "(+3/+1)_between_different_centres_above_the_valence_band_eV": [1.455, 1.505, 1.505]}}, "run_times": ["HSE06 relaxation and search for lower states of the perfect supercell, in the DFT code (140 atoms): 24 s on one H200.", "HSE06 relaxation and search for lower states, in the DFT code, 2 runs (140 atoms): 27 to 31 s each on one H100.", "HSE06 relaxations and searches for lower states under strain of the perfect supercell, in the DFT code (140 atoms): 40 s on one H100.", "HSE06 relaxations and searches for lower states under strain of the perfect supercell, in the DFT code, 3 runs (140 atoms): 40 to 72 s each on one H200.", "HSE06 relaxations and searches for lower states under strain, in the DFT code, 2 runs (140 atoms): 162 to 168 s each on one H100.", "DD-r²SCAN relaxation and search for lower states of the perfect supercell, in the DFT code (140 atoms): 31 s on one H200.", "DD-r²SCAN relaxation and search for lower states, in the DFT code, 2 runs (140 atoms): 36 to 37 s each on one H100.", "r²SCAN relaxation and search for lower states of the perfect supercell, in the DFT code (140 atoms): 112 s on 8 vCPUs (AMD EPYC).", "r²SCAN relaxation and search for lower states, in the DFT code, 2 runs (140 atoms): 153 to 154 s each on 8 vCPUs (AMD EPYC 9755)."]}